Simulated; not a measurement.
{"formula": "Sc3Ni2Al", "space_group": "Fd-3m", "property": "Bader charges", "method": {"name": "r²SCAN, with Bader's analysis of the density", "program": "our DFT code", "known_error": "In our tests on over 100 crystals, our DFT code's and VASP's mean charges of an element differed by 0.01 e in the median, and by about 0.3 e at most, in perchlorates, where our DFT code's match a calculation with all the electrons."}, "notes": ["A Bader charge is not an oxidation state: in a salt it's usually smaller, and in an alloy it also counts how the atoms share the space.", "Our own script averages the atoms' charges, and gives any maximum of the density on a bond between two like atoms of a non-metal or metalloid to those atoms.", "Electrons between the atoms, as in an electride, count as an atom's unless the density has a maximum there."], "caution": "The crystal's structure or ground state is in some doubt; see the notes after the results.", "values": {"mean_charges_e": {"Sc": 1.23, "Ni": -2.0, "Al": 0.99}, "mean_basin_volumes_Å3": {"Sc": 13.4, "Ni": 22.4, "Al": 10.6}, "electrons_outside_the_atoms_per_formula_unit": 0.66}, "structure": {"origin_choice": 2, "cell": {"a": 11.719}, "sites": [["Sc", "48f", 0.4293, 0.125, 0.125], ["Ni", "32e", 0.2064, 0.2064, 0.2064], ["Al", "16c", 0, 0, 0]], "relaxed_in": "r²SCAN", "starting_structure": "a guess, made by putting other elements into another crystal's structure, and relaxing or resizing it with learned potentials"}, "ground_state": {"method": "r²SCAN", "program": "our DFT code", "energy_above_hull_meV_per_atom": 5, "magnetic_order": "none"}, "notes_on_the_results": {"notes": ["The density has maxima away from the nuclei, whose 0.66 electrons per formula unit belong to no atom.", "The basins leave out 5% of the cell, where the density is under 0.001 electrons per bohr³ or belongs to no atom.", "The remaining notes are on the crystal's structure and ground state.", "Learned potentials relaxed some other structures of this formula and put them higher, and DFT didn't calculate them, so one may still be lower."]}, "run_times": {"this_property": ["Our DFT code, r²SCAN single point with Bader charges (24 atoms, 6×6×6 k-mesh): 69 s on 4 vCPUs (AMD EPYC)."]}}